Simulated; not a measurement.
{"film": "amorphous InGaZnO₄ of low density (5.53 g/cm³)", "defect": "one F in place of an O", "series": "F atoms in place of O in amorphous InGaZnO₄ of low density (5.53 g/cm³), from site to site", "method": "Plane-wave PAW DFT in our DFT code, at the one k-point (¼, ¼, ¼) and at the film's own fixed lattice. r²SCAN found the structures, with the middle of a smooth cutoff at 330 eV in the searches and then at 540 eV. HSE06, DD-PBE0 and HISS are single points at those structures, at 510 eV. DD-PBE0 has 1/ε∞ = 0.292 of exact exchange, by the film's calculated ε∞, and HISS is a double range-separated hybrid. An even number of electrons was relaxed without spin, and then tested for a lower magnetic state in r²SCAN, but not in the hybrids. \"HSE06, relaxed\" is no single point, but has each structure converged again in HSE06. At each charge DFT relaxed starting structures about the site. Where a first round of those gave a form of the wanted sort, with an even number of electrons, a learned potential proposed more. The lowest form of that sort was taken, which needn't be the lowest in the cell. Where hops were searched, it then settled, step by step, into any lower minimum that it reaches with its charge kept, either over less than 0.2 eV or, if that minimum is no hop away, by a way no higher than its lowest hop. The film wasn't annealed about it. At +1 it's the ion F⁻ at the chosen O's site, or within 2.5 Å of it. At −1, r²SCAN searched for a form that traps two further electrons on metals, of which one lies within 4.2 Å of that site or of the ion. Where there is none, or the level (+1/−1) lies over the conduction edge, it's a shallow donor as far as this search shows, and any such trap is at most metastable. Its starts had the ion at or beside its site, so that form and level are for an ion that has had no time to diffuse away. Parting into a neutral vacancy and a distant ion is often lower, and is estimated apart, where both were calculated. That adds the vacancy's formation energy to that of the added ion that is its cell's lowest in r²SCAN, with no interaction or barrier. Charge 0 wasn't searched, since all three traps of one electron that we tested gave it to the band in a larger cell. A hop moves the defect by over 1.5 Å, or changes which anions are bonded to each other. It keeps its charge all the way, and in r²SCAN has a barrier back of at least 0.15 eV. Ways on which the charge leaves for a band weren't aimed at, and don't count. A move of under 2.5 Å counts only if the ion both loses a metal and gains one. Changing places with an O was hardly searched. A hop may only cross the void that it's in, and leaving that can take several times as much, so the lowest doesn't show how mobile it is. Its hops were aimed at places between the film's atoms. Most leave its own site vacant, though an O may move in. Those by way of a second vacancy, which may be far lower, weren't searched. A hop's barrier is r²SCAN's highest saddle over the start, with no zero-point energy or correction for images. Where it has several, those within 0.1 eV of that one were tested too, and some lower ones, as where its prefactor is large. Its rate adds the waiting time over any of them that lengthens the wait by a quarter or more in some method. An untested one may still be the slowest. A rate is along that one way, and counts no time in any minimum but the start. A hop's end may fall further. A single hop may be undone, so these aren't the activation energies of diffusion. Climbing-image nudged elastic bands (NEBs) ran towards the likeliest neighbouring minima. A saddle was sought at each hump, and any that converged was relaxed down both sides, until saddles, or NEBs with no hump, joined the two ends, or a few rounds had run. The lowest hops found are given, with each sort of end in turn. Rates are from harmonic transition-state theory with quantum modes and no thermal expansion, times Skodje and Truhlar's tunnelling factor for a parabolic barrier. A prefactor is one saddle's rate divided by exp(−barrier/kT), so it includes the zero-point energy, which the barrier leaves out. Every method's rate has r²SCAN's prefactor, in which any other mode within 15 cm⁻¹ of zero counts as 15. The modes are the whole cell's, at the lower cutoff. Structures and charges are r²SCAN's. A way that was still unjoined after a few rounds of NEBs was dropped, unless those put it under every joined hop, in which case more were run. In, Ga and Zn count as bonded to O, F or N within 2.65, 2.35 and 2.5 Å, and to Cl within 0.35 more. Two anions are bonded within 2.1 Å, or 2.3 with Cl. A metal's count of O leaves out an added O₂. Its bond to O is broken or made if it passes that length by 0.15 Å on both sides.", "film's_making": "The film is modelled by 8 cubic, periodic and stoichiometric cells of 168 atoms, with no surface and no hydrogen of their own. A learned potential cooled each from a melt, at 10 K/ps from 1,900 to 700 K, in a swollen box that it then released, which left it less dense, with wider voids. r²SCAN relaxed the cells to zero pressure, though a cube keeps a shear stress of about 1 GPa, and aged them: it put a vacancy (neutral, and +2) or a proton at each O, or a hydride beside each metal atom, relaxed, undid that and relaxed again, and kept any form that was over 0.04 eV lower with no O–O or metal–metal bond. A wider search can still find lower ones. A sputtered or ALD film isn't made so, and its structure may differ.", "known_errors": "At 14 sites of seven such defects in two compositions, r²SCAN's search was repeated with about twice the starts and paths. Two, of F and Cl in an O's place, found lower starts and hadn't ended. Of the others' 14 lowest barriers, eight stayed within 0.05 eV, and six fell, by 3 to 23%, so a lower hop is often missed. Converged again in cells four times as large, in r²SCAN at the lower cutoff, 13 barriers moved by 0.06 eV (root mean square; 4% of their mean), and one of them by about 20%. Another, which moves 26 atoms, didn't converge there. At the same structures, 94 r²SCAN barriers, none of them O₂'s, differed in VASP by 0.05 eV (root mean square; 4% of their mean), and the oxide ion's by 9%. Against the RPA at the same structures, 131 barriers of F, Cl, N₂ and the oxide ion differed by 8% in r²SCAN, 4% in HSE06, 5% in DD-PBE0 and 14% in HISS (root mean squares, over their mean of 1.3 eV). These defects' prefactors weren't tested, and nor was the harmonic approximation.", "lab_check": "We know of no measured barrier or rate that is surely this defect's, so these values are unchecked.", "cell": {"atoms": "In24 Ga24 Zn24 O96", "side_Å": 12.94, "film's_density_g/cm³": 5.53}, "site": "cell 2, site 166 (In3Ga), an O that was chosen at random, apart from its cell's others", "charges": [{"charge": "+1", "start": {"it_is": "a fluoride ion", "its_anions": [{"atom": "F", "its_metals_(and_how_many_O_each_has)": "Ga at 1.93 Å (3 O), In at 2.22 Å (5 O), In at 2.46 Å (5 O)", "Bader_charge_e": -0.81}]}, "search": "18 relaxations at neighbouring places, 14 NEBs and 15 saddles, some of which may be the same", "hops": [{"hop": "F moves to another place", "its_move_Å": 3.24, "its_metals": {"kept": "none", "lost": "In2Ga", "gained": "InGa"}, "from_its_site_at_the_start_and_the_end_Å": [0.3, 3.0], "an_O_ends_within_1_Å_of_where_it_was": false, "saddles_on_the_way": 1, "film's_change": {"furthest_move": "F by 3.24 Å", "move_over_0.5_Å": "1 F and 1 Ga", "bonds_made": "1 Ga–O and 1 Zn–O"}, "saddle": {"its_unstable_mode_moves_most": "F", "its_anions": [{"atom": "F", "its_metals_(and_how_many_O_each_has)": "In at 2.16 Å (4 O), In at 2.47 Å (5 O)", "Bader_charge_e": -0.81}], "atoms_within_3.5_Å_of_the_moving_F_xyz": "F 0.00 0.00 0.00; In 1.11 -0.35 -1.82; In -0.99 2.17 -0.62; O -2.17 1.10 0.76; O 0.74 1.70 -1.80; O 0.30 -2.27 -1.37; O 0.94 0.93 2.43; Ga 1.43 -0.88 2.27; Zn -0.94 1.19 2.40; O 1.26 -2.38 1.15; In -2.96 -0.54 -0.15; O -1.97 -2.19 0.81; Ga -0.34 -3.03 0.25; O -0.10 3.17 0.98; O 2.75 1.83 0.41; Ga 1.57 2.69 1.54", "imaginary_wavenumber_cm⁻¹": 87}, "end": {"it_is": "a fluoride ion", "its_anions": [{"atom": "F", "its_metals_(and_how_many_O_each_has)": "Ga at 1.95 Å (4 O), In at 2.27 Å (4 O)", "Bader_charge_e": -0.8}]}, "end_over_the_start_eV": {"r²SCAN": 1.29, "HSE06": 1.36, "DD-PBE0": 1.4, "HISS": 1.54, "HSE06, relaxed": 1.35}, "barrier_eV": {"r²SCAN": 1.65, "HSE06": 1.73, "DD-PBE0": 1.78, "HISS": 1.95, "HSE06, relaxed": 1.73}, "barrier's_range_across_methods": {"eV": 0.3, "percent_of_their_mean": 17}, "zero-point_change_eV": -0.03, "rates": {"100 °C": {"prefactor_THz": 25.0, "log10_of_the_rate_per_second": {"r²SCAN": -8.9, "HSE06": -10.0, "DD-PBE0": -10.7, "HISS": -12.9, "HSE06, relaxed": -9.9}, "range_in_decades": 4.0}, "250 °C": {"prefactor_THz": 23.0, "log10_of_the_rate_per_second": {"r²SCAN": -2.5, "HSE06": -3.3, "DD-PBE0": -3.8, "HISS": -5.4, "HSE06, relaxed": -3.3}, "range_in_decades": 2.9}, "400 °C": {"prefactor_THz": 22.0, "log10_of_the_rate_per_second": {"r²SCAN": 1.0, "HSE06": 0.4, "DD-PBE0": 0.0, "HISS": -1.2, "HSE06, relaxed": 0.4}, "range_in_decades": 2.2}}}], "barriers_of_the_other_hops_that_were_found,_in_r²SCAN_at_the_lower_cutoff_eV": [2.15, 2.35, 2.83, 3.13], "notes": ["r²SCAN's search also met a minimum 0.24 eV under the start, with the defect 3.0 Å away and 4 of the atoms moved by over 0.5 Å."]}], "note_on_the_runs": "A run of rough relaxations has up to four, with the time of all and the steps of the longest.", "run_times": ["rough r²SCAN relaxations of a search, in our DFT code, 5 runs (168 atoms): 483 to 1,501 s each on 4 vCPUs (AMD EPYC, Intel Xeon).", "rough r²SCAN bands, with their saddles and descents, in our DFT code, 14 runs (168 atoms): 348 to 8,214 s each on 4 vCPUs (AMD EPYC, Intel Xeon).", "r²SCAN saddle search and single point, in our DFT code (168 atoms): 572 s on 8 vCPUs (Intel Xeon).", "single points in HSE06, DD-PBE0, HISS, with the search for lower states, in our DFT code, 2 runs (168 atoms): 789 to 870 s each on 16 vCPUs (AMD EPYC).", "HSE06 saddle search and single point, in our DFT code (168 atoms): 669 s on 16 vCPUs (AMD EPYC).", "r²SCAN relaxation and single point, in our DFT code (168 atoms): 232 s on 8 vCPUs (AMD EPYC).", "HSE06 relaxation and single point, in our DFT code (168 atoms): 400 s on 16 vCPUs (AMD EPYC).", "the whole cell's rough r²SCAN force constants, by finite differences, in our DFT code, 2 runs (168 atoms): 211 to 216 s each on one H100."]}